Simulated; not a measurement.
{"reaction": "Pt(acac)2 + N2H4 → Pt(NH2NH)(acac) + Hacac", "what": "Protolysis in the gas: the NH2NH of N2H4 takes the place of acac on Pt, and that leaves with its H.", "abbreviations": {"Hacac": "acetylacetone (enol), C5H8O2", "acac": "acetylacetonate, C5H7O2"}, "about": "One reaction of two uncharged molecules in the gas. The first is a precursor for atomic layer or chemical vapour deposition, a fragment of one or the product of its earlier exchanges, and the other a co-reactant, etchant, by-product or radical that it may meet. Such reactions run where doses overlap, and are only analogues of those on a surface. The reaction was listed by rule, so the same pair may react faster in another way, and its molecules may never have been made. Each is taken as a monomer, though some, such as BH3 and many of Al's, dimerise. Formulas show which atoms are joined, and no multiple bonds.", "method": {"program": "PySCF 2.15.1, in Gaussian basis sets with density fitting. Elements beyond Kr have scalar-relativistic core potentials, and lighter ones no relativity.", "search": "The learned potential OrbMol-v2 searched each molecule's shapes, conformers and spins. It sought the path from random guesses with the bonds half made, and by drawing the free molecules together, and followed each saddle down on both sides. Isomers of one complex are taken to interconvert freely.", "structures": "The lowest few forms of each molecule and the lowest path's saddles were relaxed in ωB97X-D3(BJ), in def2-TZVP with def2-SVP on C and H. So were that path's intermediates, and the reactants' complex and the deepest one where the potential binds them by over 34 kJ/mol, in one whole spin. That functional also gave the harmonic vibrations (by finite differences), the dipoles, the Mayer bond orders and the Hirshfeld charges, whose free atoms are spherical, spin-restricted Hartree–Fock ones.", "energies": "Single points on those structures in def2-TZVPD, with no counterpoise correction. ωB97M-V is the main method, and each molecule has the spin that is lowest in it. Open shells are unrestricted, and so is a singlet saddle, pair's complex or molecule with a partly filled d shell, where ωB97X-D3(BJ) finds that lower. Those states were tested for stability only in that functional, from which the others start. The d⁰ molecules of Cr, Ru and Os were tested too, unless a doubt says otherwise, but are taken as open shells only where all four functionals prefer that by 8 kJ/mol or more, since exact exchange favours it. Other singlet molecules are restricted and untested. r²SCAN has no exact exchange, and usually puts barriers too low. Spin–orbit coupling is left out, but for the levels of free O, OH and halogen atoms, which are from separate first-order PBE0 runs in our DFT code.", "thermal_terms": "Ideal gases at 1 bar, of rigid rotors with unscaled harmonic vibrations, each in one conformer. The entropy of modes under about 100 cm⁻¹ is damped by Grimme's formula. All the methods share these terms.", "rates": "Transition-state theory from the free reactants over each saddle, with Eckart's tunnelling. That is in series with their meeting, as hard spheres 5 Å across, and with the products' parting, by detailed balance with such a meeting (or for a single product, with its falling apart at kT/h). They're forward rates, in the limit of high pressure, with any complex in a steady state. An error of 10 kJ/mol changes one eightfold at 300 °C. The shared entropies' error can be tenfold too, and isn't in the spread."}, "known_errors": ["Against measurements on small molecules, ωB97M-V missed three of our five marks. Its reaction enthalpies are off by 7 kJ/mol on average (8%) in 27 cases with no transition metal, which passed, and by 20 (24%) in 14 with one, which missed. Its 16 rates of abstraction are off threefold on average, which passed. Its 12 other rates are off twentyfold, and their changes between like cases by 106%, which missed. The worst are its only two of transition metals: Ti(NMe2)4 with NH3 is ten million times too slow, for no known reason, and Fe(CO)4 with H2, which changes spin, 20,000 times too fast. Its 20 activation energies are off by 7 kJ/mol (42%), which missed. In that order CCSD(T), which lacks that Ti case, is off by 6%, 16%, elevenfold, eightfold and 21%. Four more cases have no calculated rate. Nearly all the rates are of silanes and germanes, and none is of Mo, W, Ru, Rh or Ir, nor of an exchange between centres, a silylation, an addition to an oxo or a transfer of O.", "In 47 random cases with a rate, most of them small, a separate search from other random starts gave one over ten times higher in 1 (2%), by 300,000 times, and over ten times lower in 2.", "DFT refines only the potential's lowest saddle for a stage, unless that fails. "], "molecules": {"Pt(acac)2": {"spin": "singlet", "reacting_bonds": ["Pt–O 1.99 Å, order 0.60; summed over that group's 2 donor atoms, 1.21"], "charges_e": ["Pt +0.34"], "dipole_D": 0.0, "symmetry_number": 4}, "N2H4": {"spin": "singlet", "reacting_bonds": ["H–N 1.02 Å, order 0.99"], "dipole_D": 2.04, "symmetry_number": 2}, "Pt(NH2NH)(acac)": {"spin": "singlet", "reacting_bonds": ["Pt–N 2.00 Å, order 0.84; summed over that group's 2 donor atoms, 1.54"], "charges_e": ["Pt +0.24"], "dipole_D": 2.47, "symmetry_number": 1}, "Hacac": {"spin": "singlet", "reacting_bonds": ["H–O 1.01 Å, order 0.86"], "dipole_D": 3.23, "symmetry_number": 1}}, "reaction_enthalpy_at_298_K_kJ_mol": {"ωB97M-V": 67.9, "PW6B95-D3(BJ)": 65.0, "PBE0-D3(BJ)": 63.0, "r²SCAN-D4": 68.9, "range": "5.9 kJ/mol, 9% of their mean size", "signs": "agree"}, "of_which_zero_point_kJ_mol": 0.2, "reaction_entropy_at_298_K_J_mol_K": 39.1, "ωB97M-V_reaction_free_energy_at_1_bar_kJ_mol": {"100 °C": 52.8, "200 °C": 48.2, "300 °C": 43.5, "400 °C": 38.8}, "paths": [{"whole_spin": "singlet", "tries": 184, "path": "The lowest found. A lower one may exist.", "stages": [{"saddle_between": "the reactants' complex and the products' complex, by descents on the potential, whose saddle is like this one", "imaginary_mode_cm-1": "74i", "enthalpy_over_the_free_reactants_at_298_K_kJ_mol": {"ωB97M-V": 72.5, "PBE0-D3(BJ)": 68.8, "r²SCAN-D4": 63.2, "range": "9.3 kJ/mol, 14% of their mean size", "signs": "agree"}, "of_which_zero_point_kJ_mol": 0.5, "entropy_at_298_K_J_mol_K": -159.6, "parting": ["Pt–O 2.02 Å, order 0.48", "H–N 2.25 Å, order 0.04"], "forming": ["Pt–N 1.98 Å, order 0.91; summed over that group's 2 donor atoms, 0.96", "H–O 0.99 Å, order 0.82"], "other_bonds_between_the_two": ["Pt–H 2.15 Å, order 0.20"], "charge_on_the_first_reactants_atoms_e": 0.12, "structure_Å": "Pt 0.00 0.00 0.00; C -0.28 -0.82 4.24; H 0.23 -1.55 4.88; H -0.08 0.20 4.62; H -1.37 -0.98 4.29; C 0.16 -0.90 2.80; O -0.42 -0.09 2.02; C 1.16 -1.83 2.44; H 1.56 -2.45 3.24; C 1.70 -2.03 1.16; C 2.77 -3.07 0.96; H 3.67 -2.59 0.53; H 3.05 -3.58 1.90; H 2.42 -3.82 0.24; O 1.38 -1.42 0.08; C -2.32 3.46 -0.97; H -3.33 3.73 -1.28; H -1.60 3.92 -1.67; H -2.10 3.83 0.04; C -2.07 1.97 -1.02; O -1.32 1.53 -0.13; C -2.76 1.26 -2.07; H -3.33 1.91 -2.73; C -2.96 -0.08 -2.29; C -3.92 -0.55 -3.35; H -4.64 -1.25 -2.90; H -3.36 -1.10 -4.12; H -4.46 0.28 -3.81; O -2.42 -1.10 -1.65; N 0.53 1.40 -2.44; H 0.36 1.40 -3.44; H 1.49 1.71 -2.30; N 0.32 0.07 -1.96; H -1.59 -0.83 -1.18; H 1.14 -0.50 -2.15"}], "lowest_complexes_found": [{"what": "the reactants' complex", "enthalpy_over_the_free_reactants_at_298_K_kJ_mol": {"ωB97M-V": -26.6, "PW6B95-D3(BJ)": -24.2, "PBE0-D3(BJ)": -26.1, "r²SCAN-D4": -26.6, "range": "2.4 kJ/mol, 9% of their mean size", "signs": "agree"}, "entropy_at_298_K_J_mol_K": -128.6, "parting": ["Pt–O 1.99 Å, order 0.61; summed over that group's 2 donor atoms, 1.19", "H–N 1.02 Å, order 0.98"], "forming": ["Pt–N 4.18 Å, order 0.00", "H–O 2.25 Å, order 0.00"], "charge_on_the_first_reactants_atoms_e": 0.08}]}], "rates": {"°C": [100, 200, 300, 400], "log10_rate_constant_cm3_per_molecule_and_s": {"ωB97M-V": [-24.9, -22.6, -21.1, -20.0], "PBE0-D3(BJ)": [-24.4, -22.2, -20.7, -19.7], "r²SCAN-D4": [-23.6, -21.6, -20.2, -19.2], "range": [1.3, 1.0, 0.9, 0.8]}, "ωB97M-V_log10_chance_per_collision": [-15.5, -13.3, -11.8, -10.7], "ωB97M-V_limited_at_300_°C_by": "a saddle", "ωB97M-V_tunnelling_factor_at_the_highest_saddle": [1.0, 1.0, 1.0, 1.0]}, "doubts": ["Some of these results are doubtful; see the notes after them."], "notes_on_the_results": {"doubts": ["The singlet saddle didn't converge in PW6B95-D3(BJ)."]}, "run_times": ["search over shapes, conformers and spins, with the learned potential OrbMol-v2 (29 atoms): 145 s on 16 vCPUs (AMD EPYC).", "ωB97X-D3(BJ) relaxations and vibrations, and single points in four functionals, in PySCF (29 atoms): 3,255 s on 16 vCPUs (AMD EPYC).", "search over shapes, conformers and spins, with the learned potential OrbMol-v2, 3 runs (6 to 20 atoms): 16 to 77 s each on 4 vCPUs (AMD EPYC, Intel Xeon).", "ωB97X-D3(BJ) relaxations and vibrations, and single points in four functionals, in PySCF (6 atoms): 35 s on 4 vCPUs (AMD EPYC).", "ωB97X-D3(BJ) relaxations and vibrations, and single points in four functionals, in PySCF, 2 runs (15 to 20 atoms): 399 to 2,367 s each on 8 vCPUs (AMD EPYC).", "search for a reaction's path, with the learned potential OrbMol-v2, 2 runs (35 atoms): 2,649 to 3,291 s each on 16 vCPUs (AMD EPYC).", "ωB97X-D3(BJ) saddle search and vibrations, and single points in four functionals, in PySCF (35 atoms): 14,473 s on 32 vCPUs (AMD EPYC).", "ωB97X-D3(BJ) relaxation of a complex, its vibrations, and single points in four functionals, in PySCF (35 atoms): 5,475 s on 32 vCPUs (AMD EPYC)."]}